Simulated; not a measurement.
{"formula": "Fr2RaP2O6", "space_group": "R-3m", "property": "relaxed structure and formation energy", "method": {"name": "r²SCAN", "program": "dft", "known_error": "On oxides and halides in our tests, it missed measured formation enthalpies by 0.07 eV per atom and volumes by 1% on average."}, "notes": ["The values with spin–orbit coupling rest on a further run, with no atom moved. All the others leave it out.", "The hull is built from a list of measured and predicted phases of these elements, in the same method. Most of those were relaxed by a learned potential and then loosely by DFT, which in a few left the potential's cell as it was.", "Our list of phases has no other structure of this formula, so none was compared.", "Nearly all the compounds of Fr and Ra from which the hull is built are copies of like elements' compounds, so a missing competing phase is likelier than usual.", "The gap in r²SCAN is typically 20 to 30% too narrow, by our tests."], "values": {"formation_energy_eV_per_atom": -2.543, "energy_above_hull_meV_per_atom": 10, "band_gap_eV": 4.65, "gap_is_direct": false, "least_direct_gap_eV": 5.07, "density_g_per_cm3": 6.16, "volume_Å3_per_atom": 20.33, "magnetic_order": "none", "formation_energy_with_spin_orbit_eV_per_atom": -2.543, "band_gap_with_spin_orbit_eV": 4.65, "least_direct_gap_with_spin_orbit_eV": 5.06, "dimensions_of_bonding": 3, "is_polar": false, "nearest_neighbours_Å": {"P–O": 1.54, "Ra–O": 2.74, "Fr–O": 3.28}, "neighbours": {"Fr": "12 O (6 at 3.28, 3 at 3.54 and 3 at 3.74 Å) [distorted FrO₁₂ cuboctahedron]", "Ra": "6 O at 2.74 Å [RaO₆ octahedron]", "P": "3 O at 1.54 Å and 1 P at 2.20 Å", "O": "1 P at 1.54 Å, 1 Ra at 2.74 Å and 4 Fr (2 at 3.28, 1 at 3.54 and 1 at 3.74 Å)"}, "shortest_distances_of_other_pairs_Å": {"Fr–P": 3.74}, "lowest_mixture_of_other_formulas": [{"formula": "Fr4P2O7", "space_group": "P6_3/mmc", "share_of_atoms": 0.467, "formation_energy_eV_per_atom": -2.352, "structure_is_by_analogy": true}, {"formula": "Ra3(PO4)2", "space_group": "R-3m", "share_of_atoms": 0.342, "formation_energy_eV_per_atom": -3.074, "structure_is_by_analogy": true}, {"formula": "Fr2RaP2O7", "space_group": "P2_1/c", "share_of_atoms": 0.143, "formation_energy_eV_per_atom": -2.645, "structure_is_by_analogy": true}, {"formula": "Fr3P7", "space_group": "P4_1", "share_of_atoms": 0.048, "formation_energy_eV_per_atom": -0.516, "structure_is_by_analogy": true}], "energy_above_that_mixture_meV_per_atom": 10}, "structure": {"cell": {"a": 6.471, "c": 18.497}, "sites": [["Fr", "6c", 0, 0, 0.2305], ["Ra", "3a", 0, 0, 0], ["P", "6c", 0, 0, 0.4406], ["O", "18h", 0.1313, 0.8687, 0.5834]], "relaxed_in": "r²SCAN", "before_relaxation": {"source": "a guess, made by putting other elements into another crystal's structure, with its cell estimated from like compounds, by learned potentials and a fit to DFT's volumes", "space_group": "R-3m", "cell": {"a": 6.435, "c": 18.836}, "sites": [["Fr", "6c", 0, 0, 0.2248], ["Ra", "3a", 0, 0, 0], ["P", "6c", 0, 0, 0.4411], ["O", "18h", 0.1335, 0.8665, 0.5825]]}}, "notes_on_the_results": {"notes": ["DFT reaches this structure both by itself and after a learned potential has taken the relaxation's first steps. No distortion of lower symmetry was looked for, except any that an order of spins or orbitals brings, so the crystal may be unstable against one.", "Through its 6 O, Ra shares corners with 6 P. Through its 3 O, P shares corners with 3 Ra. That count leaves out Fr.", "The formation energy is relative to bcc Fr (a calculated form, as the solid has never been made), bcc Ra, black P (measured enthalpies usually start from red P or else from white P, which lies higher) and O₂ molecules.", "The relaxed crystal is itself among the listed phases, one built by analogy with a form of Cs₂BaP₂O₆.", "Francium and radium have no stable isotopes, so this crystal is radioactive.", "No moments survive from a start with parallel spins.", "The band gap is indirect, from the zone-boundary point k = (0.5, 0, 0.5) to Γ. The least direct gap lies at Γ. Here k is in the reciprocal axes of the conventional cell."]}, "run_times": {"relaxation_and_ground_state": ["The learned potential PET-MAD, first guess at the structure, which DFT may not use (11 atoms): 12 s on 4 vCPUs (Intel Xeon).", "r²SCAN single point, 4 runs (11 atoms): from 10 s (3×3×3 k-mesh) to 28 s (50 k-points, spin-polarised) on 4 vCPUs (Intel Xeon), summing to 83 s.", "r²SCAN relaxation, 2 runs (11 atoms): 40 s (3×3×3 k-mesh, 5 steps) and 58 s (50 k-points, 6 steps) on 4 vCPUs (Intel Xeon).", "r²SCAN single point with band energies, 2 runs (11 atoms, 50 k-points): 10 s (bands at 19 k-points) and 20 s (bands at 48 k-points) on 4 vCPUs (Intel Xeon).", "r²SCAN+SOC single point with band energies (11 atoms, 3×3×3 k-mesh, bands at 9 k-points): 70 s on 4 vCPUs (Intel Xeon).", "Together these used 20 vCPU-minutes."]}}